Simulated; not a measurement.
{"series": "The 180° wall on (10-10), the zigzag inversion boundary IDB*, in AlN, with Y in place of Al, neutral, at (0.333, 0.667, 0) of the non-polar parent's cell", "what_changes": "the cell's width", "about": "These values are gathered from the members' own records, and the series may have further members that aren't given here. A pair of members is compared in the methods that have both. The methods disagree on it if two put it in opposite orders, each by more than any stated margin, and it's otherwise too close to tell if one is within that margin. Signs are counted likewise. A percentage is null where the mean size is within the margin. Agreement between methods doesn't show that they're right.", "quantities": [{"quantity": "the defect's binding energy to the wall, in eV", "methods_and_checks": ["Plane-wave PAW DFT at 0 K in the DFT code. The structures are r²SCAN+rVV10's, and the other methods are single points on those, scaled to their own lattices. No measured binding energy was found. In cells of 1.5 to 2.25 times the area, those of 54 cases in wurtzites changed on average by 7% of their mean size (one more took another form), three in PbTiO₃ by 27% and nine in HfO₂ by 23%."], "members": [{"member": "one defect to 93 Å²", "r²SCAN+rVV10": 0.06, "r²SCAN": 0.052, "PBEsol": 0.077, "LDA": 0.081, "HSE06": 0.073}, {"member": "one defect to 185 Å²", "r²SCAN+rVV10": 0.084, "r²SCAN": 0.076, "PBEsol": 0.1, "LDA": 0.105, "HSE06": 0.096}], "agreement": {"margin": 0.02, "all methods": {"on_each_member's_sign": {"agree": 2, "disagree": 0}, "on_each_pair's_order": {"agree": 1, "disagree": 0}}, "r²SCAN against r²SCAN+rVV10": {"on_each_member's_sign": {"agree": 2, "disagree": 0}, "on_each_pair's_order": {"agree": 1, "disagree": 0}, "mean_difference": -0.008, "mean_absolute_difference_as_percent_of_the_mean_size": 11.1, "mean_absolute_difference_in_changes_between_members_as_percent_of_their_mean_size": 0.0}, "PBEsol against r²SCAN+rVV10": {"on_each_member's_sign": {"agree": 2, "disagree": 0}, "on_each_pair's_order": {"agree": 1, "disagree": 0}, "mean_difference": 0.0165, "mean_absolute_difference_as_percent_of_the_mean_size": 22.9, "mean_absolute_difference_in_changes_between_members_as_percent_of_their_mean_size": 4.2}, "LDA against r²SCAN+rVV10": {"on_each_member's_sign": {"agree": 2, "disagree": 0}, "on_each_pair's_order": {"agree": 1, "disagree": 0}, "mean_difference": 0.021, "mean_absolute_difference_as_percent_of_the_mean_size": 29.2, "mean_absolute_difference_in_changes_between_members_as_percent_of_their_mean_size": 0.0}, "HSE06 against r²SCAN+rVV10": {"on_each_member's_sign": {"agree": 2, "disagree": 0}, "on_each_pair's_order": {"agree": 1, "disagree": 0}, "mean_difference": 0.0125, "mean_absolute_difference_as_percent_of_the_mean_size": 17.4, "mean_absolute_difference_in_changes_between_members_as_percent_of_their_mean_size": 4.2}}}, {"quantity": "the barrier of the step through the defect, as the mean of its two directions, less the clean wall's, in eV", "methods_and_checks": ["Plane-wave PAW DFT at 0 K in the DFT code. The structures are r²SCAN+rVV10's, and the other methods are single points on those, scaled to their own lattices. These barriers are for a periodic cell, and none has been checked against a measurement. In AlN eight defects' effects on one changed by 100% of their mean size, on average, in a cell of twice the area. The wall was held flat, so that all the rows of atoms in one plane reverse together. A wall that moves row by row meets lower barriers."], "members": [{"member": "one defect to 93 Å²", "r²SCAN+rVV10": 0.216, "r²SCAN": 0.224, "PBEsol": 0.17, "LDA": 0.173, "HSE06": 0.213}, {"member": "one defect to 185 Å²", "r²SCAN+rVV10": 0.021, "r²SCAN": 0.023, "PBEsol": -0.01, "LDA": -0.013, "HSE06": 0.009}], "agreement": {"margin": 0.02, "all methods": {"on_each_member's_sign": {"agree": 1, "disagree": 0, "too_close_to_tell": 1}, "on_each_pair's_order": {"agree": 1, "disagree": 0}}, "r²SCAN against r²SCAN+rVV10": {"on_each_member's_sign": {"agree": 2, "disagree": 0}, "on_each_pair's_order": {"agree": 1, "disagree": 0}, "mean_difference": 0.005, "mean_absolute_difference_as_percent_of_the_mean_size": 4.2, "mean_absolute_difference_in_changes_between_members_as_percent_of_their_mean_size": 3.1}, "PBEsol against r²SCAN+rVV10": {"on_each_member's_sign": {"agree": 1, "disagree": 0, "too_close_to_tell": 1}, "on_each_pair's_order": {"agree": 1, "disagree": 0}, "mean_difference": -0.0385, "mean_absolute_difference_as_percent_of_the_mean_size": 32.5, "mean_absolute_difference_in_changes_between_members_as_percent_of_their_mean_size": 7.7}, "LDA against r²SCAN+rVV10": {"on_each_member's_sign": {"agree": 1, "disagree": 0, "too_close_to_tell": 1}, "on_each_pair's_order": {"agree": 1, "disagree": 0}, "mean_difference": -0.0385, "mean_absolute_difference_as_percent_of_the_mean_size": 32.5, "mean_absolute_difference_in_changes_between_members_as_percent_of_their_mean_size": 4.6}, "HSE06 against r²SCAN+rVV10": {"on_each_member's_sign": {"agree": 1, "disagree": 0, "too_close_to_tell": 1}, "on_each_pair's_order": {"agree": 1, "disagree": 0}, "mean_difference": -0.0075, "mean_absolute_difference_as_percent_of_the_mean_size": 6.3, "mean_absolute_difference_in_changes_between_members_as_percent_of_their_mean_size": 4.6}}}, {"quantity": "the highest climb to pass the defect, in the harder direction, less the clean wall's barrier, in eV", "methods_and_checks": ["Plane-wave PAW DFT at 0 K in the DFT code. The structures are r²SCAN+rVV10's, and the other methods are single points on those, scaled to their own lattices. These barriers are for a periodic cell, and none has been checked against a measurement. In AlN eight defects' effects on one changed by 100% of their mean size, on average, in a cell of twice the area. The wall was held flat, so that all the rows of atoms in one plane reverse together. A wall that moves row by row meets lower barriers."], "members": [{"member": "one defect to 93 Å²", "r²SCAN+rVV10": 0.29, "r²SCAN": 0.294, "PBEsol": 0.243, "LDA": 0.249, "HSE06": 0.287}, {"member": "one defect to 185 Å²", "r²SCAN+rVV10": 0.111, "r²SCAN": 0.109, "PBEsol": 0.1, "LDA": 0.105, "HSE06": 0.1}], "agreement": {"margin": 0.02, "all methods": {"on_each_member's_sign": {"agree": 2, "disagree": 0}, "on_each_pair's_order": {"agree": 1, "disagree": 0}}, "r²SCAN against r²SCAN+rVV10": {"on_each_member's_sign": {"agree": 2, "disagree": 0}, "on_each_pair's_order": {"agree": 1, "disagree": 0}, "mean_difference": 0.001, "mean_absolute_difference_as_percent_of_the_mean_size": 1.5, "mean_absolute_difference_in_changes_between_members_as_percent_of_their_mean_size": 3.4}, "PBEsol against r²SCAN+rVV10": {"on_each_member's_sign": {"agree": 2, "disagree": 0}, "on_each_pair's_order": {"agree": 1, "disagree": 0}, "mean_difference": -0.029, "mean_absolute_difference_as_percent_of_the_mean_size": 14.5, "mean_absolute_difference_in_changes_between_members_as_percent_of_their_mean_size": 20.1}, "LDA against r²SCAN+rVV10": {"on_each_member's_sign": {"agree": 2, "disagree": 0}, "on_each_pair's_order": {"agree": 1, "disagree": 0}, "mean_difference": -0.0235, "mean_absolute_difference_as_percent_of_the_mean_size": 11.7, "mean_absolute_difference_in_changes_between_members_as_percent_of_their_mean_size": 19.6}, "HSE06 against r²SCAN+rVV10": {"on_each_member's_sign": {"agree": 2, "disagree": 0}, "on_each_pair's_order": {"agree": 1, "disagree": 0}, "mean_difference": -0.007, "mean_absolute_difference_as_percent_of_the_mean_size": 3.5, "mean_absolute_difference_in_changes_between_members_as_percent_of_their_mean_size": 4.5}}}]}